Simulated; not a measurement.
{"property": "segregation of a dopant, solute or vacancy to a planar fault", "host": "GaSb", "host_structure": "zinc-blende", "fault": "intrinsic stacking fault on (1 1 1)", "guest": "Sn on a site of Ga, at a charge of +1", "series": ["Guests on sites of Ga at the intrinsic stacking fault on (1 1 1) in zinc-blende GaSb"], "definition": "A segregation energy is that of the cell with the guest at a site, less that with it at the reference, 13.7 Å from the fault's middle. A negative one means that the fault binds the guest. The cell has a uniform background of opposite charge, and no free carriers. The record is for this charge alone, which needn't be the stable one. The fault is polar: in r²SCAN an electron's potential energy steps by −0.018 eV across it, as the height rises towards the cation face. So a positive guest lies 0.018 eV higher anywhere above the fault, until free carriers screen the step. Its energies are shifted to count from the crystal on the other side, with the repeated cell's own field taken out. Every method takes r²SCAN's step, so they agree more than they otherwise would.", "method": "r²SCAN, with plane waves and PAW, in a fixed periodic cell of 192 sites, in which the faults lie 28 Å apart and the guest 15.0 Å from its images. The learned potential PET-MAD, which knows no charge, relaxed 20 starts, with the guest or its neighbours pushed off each site. r²SCAN relaxed every atom, from each ideal site, shaken and without symmetry. The plane waves faded out smoothly about a cutoff of 360 eV, with Gaussian smearing of 0.01 eV, and energies are taken to zero width. The k-mesh was 2×2×1, shifted off Γ. The DFT code's search for lower electronic states ran on each final structure, and included magnetic ones. HSE06 and PBEsol repeated the main sites as single points on r²SCAN's structures, at 300 and 300 eV. The structures were scaled by 0.997 for PBEsol, which brings the pure host to that functional's own volume. There is no spin–orbit coupling, and no vibration or temperature. Neighbours are listed out to 3.24 Å, or to 1.22 times the nearest one's distance if that is more.", "known_errors": "No segregation energy has been checked against a measurement. Wider or longer cells moved ten guests' energies by 0.003 eV (3%) on average, and at most by 0.019. A search with about three times the starts, and harder shakes, changed one of 32 cases drawn at random by over 0.01 eV: an interstitial H, by 0.08. None of those guests had a lone pair.", "segregation_energy_on_the_site_nearest_the_fault's_middle_eV": {"r2SCAN": -0.03, "HSE06": -0.022, "PBEsol": -0.03}, "agreement": "The methods agree on the sign. They span 0.008, or 29% of their mean size.", "sites": [{"height_ang": 0.45, "segregation_energy_eV": {"r2SCAN": -0.03, "HSE06": -0.022, "PBEsol": -0.03}, "r2SCAN": {"without_the_guest": {"stacking": "hexagonal", "neighbours_ang": "3 Sb at 2.658, 1 Sb at 2.669", "bader_charge_e": 0.38}, "neighbours_ang": "3 Sb at 2.814, 1 Sb at 2.824", "move_off_the_site_ang": 0.01, "bader_charge_e": 0.37, "gap_on_a_mesh_that_misses_the_band_edges_eV": 1.0}}, {"height_ang": -3.12, "segregation_energy_eV": {"r2SCAN": -0.024, "HSE06": -0.018, "PBEsol": -0.024}, "r2SCAN": {"without_the_guest": {"stacking": "hexagonal", "neighbours_ang": "3 Sb at 2.656, 1 Sb at 2.670", "bader_charge_e": 0.38}, "neighbours_ang": "3 Sb at 2.814, 1 Sb at 2.823", "move_off_the_site_ang": 0.0, "bader_charge_e": 0.37, "gap_on_a_mesh_that_misses_the_band_edges_eV": 1.02}}, {"height_ang": 4.0, "segregation_energy_eV": {"r2SCAN": 0.004}, "r2SCAN": {"without_the_guest": {"stacking": "cubic", "neighbours_ang": "4 Sb at 2.656", "bader_charge_e": 0.38}, "neighbours_ang": "4 Sb at 2.812", "move_off_the_site_ang": 0.01, "bader_charge_e": 0.37, "gap_on_a_mesh_that_misses_the_band_edges_eV": 0.97}}, {"height_ang": 11.08, "segregation_energy_eV": {"r2SCAN": 0.018}, "r2SCAN": {"without_the_guest": {"stacking": "cubic", "neighbours_ang": "4 Sb at 2.655", "bader_charge_e": 0.38}, "neighbours_ang": "4 Sb at 2.812", "move_off_the_site_ang": 0.01, "bader_charge_e": 0.37, "gap_on_a_mesh_that_misses_the_band_edges_eV": 0.95}}, {"height_ang": -13.74, "role": "the reference", "stands_at_eV": 0.0, "r2SCAN": {"without_the_guest": {"stacking": "cubic", "neighbours_ang": "4 Sb at 2.655", "bader_charge_e": 0.38}, "neighbours_ang": "4 Sb at 2.812", "move_off_the_site_ang": 0.0, "bader_charge_e": 0.37, "gap_on_a_mesh_that_misses_the_band_edges_eV": 0.96}}], "clean_fault_r2SCAN": {"energy_mJ_per_m2": 48.8, "expansion_along_the_normal_ang": 0.031, "volume_for_each_site_ang3": 28.86}, "perfect_crystal_r2SCAN": {"space_group": "F-43m (216)", "unstrained_cell_to_which_the_indices_refer": {"a_ang": 6.132, "b_ang": 6.132, "c_ang": 6.132, "alpha": 90.0, "beta": 90.0, "gamma": 90.0}, "bulk_modulus_at_fixed_shape_and_sites_GPa": 54, "unstrained_gap_eV": 0.42}, "structures_r2SCAN": {"about": "The atoms are those nearest the guest, in Å from it, with z along the fault's normal.", "cell_ang": [[13.009, -7.511, 0.0], [0.0, 15.021, 0.0], [0.0, 0.0, 28.356]], "at_a_height_of_0.45_ang": ["Sn 0.000 0.000 0.000", "Sb -2.293 -1.325 -0.948", "Sb 0.000 2.650 -0.947", "Sb 2.295 -1.326 -0.947", "Sb 0.002 0.000 2.824", "Ga 4.385 0.020 0.015", "Ga 2.212 3.787 0.015", "Ga -4.386 0.020 0.014", "Ga -2.213 3.787 0.015", "Ga -2.175 -3.811 0.015", "Ga 2.173 -3.811 0.016", "Ga -2.211 -1.278 3.583", "Ga 0.003 2.556 3.584", "Ga 2.216 -1.277 3.584", "Ga 0.000 2.517 -3.627", "Ga -2.180 -1.259 -3.628", "Ga 2.180 -1.259 -3.627", "Sb 0.000 -0.001 -4.463"], "at_the_reference": ["Sn 0.000 0.000 0.000", "Sb 2.294 1.325 -0.942", "Sb -0.001 0.000 2.812", "Sb 0.000 -2.650 -0.942", "Sb -2.295 1.325 -0.942", "Ga 4.385 -0.021 0.016", "Ga -2.212 -3.787 0.016", "Ga 2.212 -3.786 0.016", "Ga -4.385 -0.022 0.016", "Ga -2.173 3.809 0.016", "Ga 2.173 3.809 0.016", "Ga -2.213 -1.278 3.571", "Ga 2.213 -1.277 3.572", "Ga 0.000 2.556 3.571", "Ga 0.000 -2.510 -3.605", "Ga 2.175 1.256 -3.605", "Ga -2.175 1.256 -3.605"]}, "run_times": ["r²SCAN relaxation of the perfect crystal, in the DFT code (2 atoms): 9 s on 8 vCPUs (AMD EPYC).", "r²SCAN relaxation of a fault, with single points of it and of the perfect crystal, in the DFT code, 2 runs (16 to 28 atoms): 70 to 165 s each on 16 vCPUs (AMD EPYC).", "a search of a guest's sites and forms on the learned potential PET-MAD (192 atoms): 113 s on 16 vCPUs (AMD EPYC).", "r²SCAN runs of the wide cell without a guest, in the DFT code, 2 runs (192 atoms): 49 to 234 s each on 16 vCPUs (AMD EPYC, Intel Xeon).", "r²SCAN relaxation and single point of a guest at one site, in the DFT code, 5 runs (192 atoms): 488 to 1,067 s each on 16 vCPUs (AMD EPYC, Intel Xeon).", "HSE06 single points on r²SCAN's structures, in the DFT code (192 atoms): 83 s on one H100.", "PBEsol search for the perfect crystal's volume, in the DFT code (2 atoms): 5 s on 8 vCPUs (AMD EPYC).", "PBEsol single points on r²SCAN's structures, in the DFT code, 3 runs (192 atoms): 218 to 426 s each on 16 vCPUs (AMD EPYC, Intel Xeon)."]}